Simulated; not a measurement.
{"formula": "TaNiSe5", "space_group": "Cmcm", "property": "Bader charges", "method": {"name": "r²SCAN+rVV10, with Bader's analysis of the density", "program": "our DFT code", "known_error": "In our tests on over 100 crystals, our DFT code's and VASP's mean charges of an element differed by 0.01 e in the median, and by about 0.3 e at most, in perchlorates, where our DFT code's match a calculation with all the electrons."}, "notes": ["Sites are numbered by element in the order of the structure's list, and are given only where an element's atoms differ by 0.05 e or more.", "A Bader charge is not an oxidation state: in a salt it's usually smaller, and in an alloy it also counts how the atoms share the space.", "Our own script averages the atoms' charges, and gives any maximum of the density on a bond between two like atoms of a non-metal or metalloid to those atoms.", "Electrons between the atoms, as in an electride, count as an atom's unless the density has a maximum there.", "The values leave out spin–orbit coupling."], "structure": {"cell": {"a": 3.437, "b": 12.641, "c": 13.788}, "sites": [["Ni", "4a", 0, 0, 0], ["Ta", "4c", 0, 0.4941, 0.25], ["Se", "4c", 0, 0.8391, 0.25], ["Se", "8f", 0, 0.1023, 0.1441], ["Se", "8f", 0, 0.3969, 0.0742]], "relaxed_in": "r²SCAN+rVV10", "starting_structure": "a guess, made by putting other elements into another crystal's structure, and relaxing or resizing it with learned potentials"}, "values": {"mean_charges_e": {"Ni": 0.47, "Ta": 1.83, "Se": -0.46}, "charges_of_unlike_sites_e": {"Se1": -0.52, "Se2": -0.56, "Se3": -0.33}, "mean_basin_volumes_Å3": {"Ni": 10.4, "Ta": 12.4, "Se": 25.4}}, "ground_state": {"method": "r²SCAN+rVV10", "program": "our DFT code", "energy_above_hull_meV_per_atom": 6, "magnetic_order": "none"}, "run_times": {"this_property": ["Our DFT code, r²SCAN+rVV10 single point with Bader charges (14 atoms, 324 k-points): 26 s on 16 vCPUs (AMD EPYC)."]}}